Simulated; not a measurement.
{"material": "amorphous Si₈₀Al₂₀ oxynitride with 7% N", "family": "silicate, aluminate and oxynitride glasses", "design": {"Al": 20, "Mg": 0, "Sr": 0, "La": 0, "Y": 0, "Sc": 0, "Ta": 0, "Ti": 0, "nitrogen": 7}, "nominal_atomic_percent": {"Si": 28.21, "Al": 7.05, "O": 60.2, "N": 4.53}, "method": "One small cell of this glass, which a learned potential quenched from the melt. r²SCAN in the DFT code relaxed the atoms without spin, in a cell whose volume the potential had set, and HSE06 was run on the result. A gap lies between a cell's highest filled and lowest empty levels at Γ, so tail and defect states count. The formation energy is from the elements' crystals and O₂ and N₂ molecules, with no correction. The quench is many orders of magnitude faster than any real melt's, and the glass has no hydrogen or pores, so a deposited film may be denser or lighter. This composition may crystallise, unmix or lose nitrogen when it is really melted.", "check_against_measurements": "None of these values has been checked against measurements.", "atoms_in_the_cell": {"Al": 5, "N": 3, "O": 47, "Si": 22}, "shows_crystalline_order": false, "formation_energy_ev_per_atom": -2.791, "r2scan_gap_ev": 4.935, "hse06_gap_ev": 5.933, "relaxation": {"converged": true, "steps": 6, "energy_change_ev": -0.069, "largest_force_left_ev_per_angstrom": 0.037}, "structure_from_the_learned_potential": {"cubic_cell_side_angstrom": 10.328, "positions_angstrom": {"Al": [[1.605, 3.601, 8.531], [4.464, 4.136, 1.937], [8.764, 0.591, 9.507], [9.021, 3.946, 9.804], [6.41, 2.705, 9.724]], "N": [[10.003, 8.127, 4.588], [4.714, 3.608, 3.668], [4.68, 0.819, 2.646]], "O": [[5.181, 5.861, 8.876], [5.549, 3.335, 8.387], [4.269, 4.551, 6.432], [9.823, 5.858, 3.057], [8.874, 0.311, 0.869], [1.18, 1.404, 1.819], [0.193, 5.724, 6.128], [6.973, 7.921, 6.515], [10.285, 0.294, 8.724], [4.598, 8.328, 2.511], [5.969, 9.611, 4.413], [8.145, 2.377, 9.482], [3.516, 2.711, 1.154], [3.298, 7.576, 7.869], [7.904, 9.663, 8.633], [5.679, 8.401, 8.708], [9.589, 10.28, 6.181], [7.966, 5.661, 5.786], [2.585, 2.132, 3.906], [3.834, 7.609, 0.096], [0.658, 0.523, 4.158], [1.814, 9.78, 7.135], [5.576, 6.056, 4.905], [4.647, 1.388, 5.309], [0.301, 3.251, 3.412], [6.122, 0.025, 6.961], [4.023, 9.196, 5.935], [1.982, 7.556, 5.71], [3.079, 4.427, 8.794], [8.615, 10.251, 3.557], [3.138, 0.532, 0.259], [10.193, 4.363, 8.491], [6.505, 3.576, 5.568], [1.363, 3.398, 6.825], [9.431, 4.044, 1.159], [10.26, 8.084, 7.33], [5.72, 1.329, 0.125], [5.79, 4.091, 0.614], [3.916, 5.755, 1.928], [7.71, 5.115, 9.57], [8.187, 3.975, 3.63], [1.335, 2.508, 9.792], [6.105, 6.704, 0.88], [9.122, 3.444, 6.122], [6.759, 9.525, 1.892], [7.578, 7.288, 3.858], [9.104, 8.225, 2.009]], "Si": [[6.965, 6.836, 5.293], [0.018, 4.259, 6.788], [4.177, 1.99, 3.887], [1.115, 1.843, 3.377], [5.189, 10.257, 5.674], [4.44, 7.453, 8.96], [9.138, 7.306, 3.348], [8.361, 9.696, 2.022], [0.387, 7.316, 5.942], [6.772, 9.066, 7.708], [2.115, 1.777, 0.6], [4.462, 4.425, 8.014], [9.782, 9.872, 4.62], [7.966, 4.12, 5.239], [4.587, 7.121, 1.461], [2.773, 8.561, 6.671], [0.189, 9.734, 7.431], [6.309, 5.488, 10.19], [4.429, 1.202, 1.019], [9.537, 4.267, 2.734], [5.207, 4.45, 5.082], [5.509, 9.632, 2.881]]}}, "structure_relaxed_by_dft": {"cubic_cell_side_angstrom": 10.328, "positions_angstrom": {"Al": [[1.609, 3.576, 8.512], [4.451, 4.152, 1.943], [8.766, 0.563, 9.507], [9.019, 3.938, 9.811], [6.409, 2.69, 9.71]], "N": [[9.994, 8.129, 4.598], [4.713, 3.616, 3.671], [4.682, 0.82, 2.644]], "O": [[5.169, 5.845, 8.879], [5.549, 3.321, 8.371], [4.248, 4.562, 6.431], [9.817, 5.854, 3.044], [8.889, 0.306, 0.874], [1.159, 1.447, 1.826], [0.198, 5.724, 6.138], [6.986, 7.946, 6.473], [10.29, 0.294, 8.722], [4.607, 8.335, 2.503], [5.967, 9.624, 4.412], [8.148, 2.36, 9.49], [3.521, 2.723, 1.179], [3.293, 7.573, 7.877], [7.905, 9.642, 8.621], [5.683, 8.396, 8.678], [9.607, 10.288, 6.184], [7.978, 5.673, 5.787], [2.581, 2.142, 3.911], [3.841, 7.635, 0.087], [0.661, 0.528, 4.163], [1.823, 9.778, 7.151], [5.595, 6.053, 4.892], [4.631, 1.39, 5.304], [0.29, 3.264, 3.442], [6.124, 0.041, 6.955], [4.02, 9.187, 5.936], [1.982, 7.545, 5.714], [3.089, 4.382, 8.811], [8.618, 10.238, 3.561], [3.125, 0.556, 0.274], [10.211, 4.343, 8.506], [6.495, 3.599, 5.603], [1.364, 3.394, 6.807], [9.411, 4.018, 1.173], [10.271, 8.091, 7.328], [5.698, 1.32, 0.113], [5.787, 4.079, 0.618], [3.906, 5.771, 1.922], [7.694, 5.088, 9.554], [8.179, 3.979, 3.651], [1.332, 2.501, 9.794], [6.105, 6.699, 0.868], [9.121, 3.446, 6.14], [6.77, 9.534, 1.881], [7.587, 7.276, 3.833], [9.117, 8.224, 1.998]], "Si": [[6.983, 6.84, 5.274], [0.022, 4.263, 6.791], [4.172, 1.993, 3.88], [1.105, 1.859, 3.392], [5.18, 10.257, 5.674], [4.447, 7.452, 8.949], [9.155, 7.309, 3.337], [8.38, 9.69, 2.027], [0.388, 7.317, 5.95], [6.779, 9.068, 7.679], [2.106, 1.788, 0.613], [4.461, 4.412, 8.016], [9.786, 9.872, 4.628], [7.96, 4.132, 5.256], [4.59, 7.129, 1.444], [2.769, 8.555, 6.678], [0.198, 9.733, 7.433], [6.307, 5.466, 10.189], [4.418, 1.224, 1.02], [9.522, 4.266, 2.75], [5.2, 4.462, 5.09], [5.521, 9.638, 2.873]]}}, "run_times": ["a learned potential's quench at 7 K/ps in LAMMPS, 4 melts to a run, 4 runs (397 to 400 atoms): 3,677 to 3,859 s each on 4 vCPUs (AMD EPYC).", "a learned potential's quench of 6 small cells in LAMMPS (82 atoms): 475 s on 4 vCPUs (AMD EPYC).", "r²SCAN relaxation, 6 runs (77 to 82 atoms): 20 to 56 s each on 16 vCPUs (AMD EPYC, Intel Xeon).", "r²SCAN single point, 6 runs (77 to 82 atoms): 6 to 14 s each on 16 vCPUs (AMD EPYC, Intel Xeon).", "HSE06 single point, 6 runs (77 to 82 atoms): 13 to 30 s each on 16 vCPUs (AMD EPYC, Intel Xeon)."]}